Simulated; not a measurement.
{"formula": "BaPa2O6", "space_group": "P-3m1", "property": "Bader charges", "method": {"name": "r²SCAN, with Bader's analysis of the density", "program": "our DFT code", "known_error": "In our tests on over 100 crystals, our DFT code's and VASP's mean charges of an element differed by 0.01 e in the median, and by about 0.3 e at most, in perchlorates, where our DFT code's match a calculation with all the electrons."}, "notes": ["A Bader charge is not an oxidation state: in a salt it's usually smaller, and in an alloy it also counts how the atoms share the space.", "Our own script averages the atoms' charges, and gives any maximum of the density on a bond between two like atoms of a non-metal or metalloid to those atoms.", "The values leave out spin–orbit coupling.", "The remaining notes are on the crystal's structure and ground state.", "Few compounds of Pa have been made, so a missing competing phase is likelier than usual.", "Where empty 5f levels set the gap, that in r²SCAN can be far narrower than a hybrid functional's, and we haven't tested it against measurement.", "With spin–orbit coupling a gap in r²SCAN is usually too narrow, so it needn't be nearer the real one than the gap without."], "values": {"mean_charges_e": {"Ba": 1.6, "Pa": 2.97, "O": -1.26}, "mean_basin_volumes_Å3": {"Ba": 22.9, "Pa": 15.3, "O": 13.3}}, "structure": {"cell": {"a": 3.967, "c": 9.801}, "sites": [["Ba", "1a", 0, 0, 0], ["Pa", "2d", "1/3", "2/3", 0.3429], ["O", "2c", 0, 0, 0.2994], ["O", "2d", "1/3", "2/3", 0.1364], ["O", "2d", "1/3", "2/3", 0.5731]], "relaxed_in": "r²SCAN", "starting_structure": "a guess, made by putting other elements into another crystal's structure, and relaxing or resizing it with learned potentials"}, "ground_state": {"method": "r²SCAN", "program": "our DFT code", "energy_above_hull_meV_per_atom": 0, "magnetic_order": "none"}, "run_times": {"this_property": ["Our DFT code, r²SCAN single point with Bader charges (9 atoms, 400 k-points): 13 s on 4 vCPUs (AMD EPYC)."]}}